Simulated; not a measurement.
{"formula": "Ca5Sb4", "space_group": "Cmce", "property": "band gap", "method": {"name": "HSE06, without phonons or spin–orbit coupling, but for the values that name the coupling", "program": "dft", "known_error": "In our tests on 27 semiconductors to which it gave under 1 eV, HSE06 missed the measured gap by 0.2 eV on average."}, "notes": ["HSE06's band edges were sought on its k-mesh, at points where the ground state's bands lie at or near their edges, and where its own levels pointed to a narrower gap. So a place that symmetry doesn't fix is usually taken from those bands, and is only rough.", "The change that spin–orbit coupling makes to the gap is from HSE06 made self-consistent with it.", "Coordinates of k are in the reciprocal axes of the conventional cell."], "caution": "The crystal's structure or ground state is in some doubt; see the notes after the results.", "structure": {"cell": {"a": 16.176, "b": 8.197, "c": 8.212}, "sites": [["Ca", "4a", 0, 0, 0], ["Ca", "16g", 0.1462, 0.1684, 0.3351], ["Sb", "8d", 0.1987, 0, 0], ["Sb", "8f", 0, 0.1234, 0.6236]], "relaxed_in": "r²SCAN+rVV10", "starting_structure": "a guess, made by putting other elements into another crystal's structure, and relaxing or resizing it with learned potentials"}, "values": {"band_gap_eV": 0.28, "gap_type": "indirect", "valence_top_at": "zone-boundary point k = (1, 0, 0)", "conduction_bottom_at": "near k = (0, 0.5, 0)", "least_direct_gap_eV": 0.75, "least_direct_gap_at": "near k = (0, 0.37, 0.09)", "band_gap_with_spin_orbit_eV": 0.27, "least_direct_gap_with_spin_orbit_eV": 0.69}, "ground_state": {"method": "r²SCAN+rVV10", "program": "dft", "energy_above_hull_meV_per_atom": 0, "band_gap_eV": 0.0, "band_gap_with_spin_orbit_eV": 0.0, "magnetic_order": "none"}, "notes_on_the_results": {"notes": ["The remaining notes are on the crystal's structure and ground state.", "The crystal's relaxation began in space group Pnma with 36 atoms in the primitive cell, and ended within 0.03 Å of the higher symmetry of space group Cmce.", "The ground state's bands, in r²SCAN+rVV10, touch or overlap only slightly, and that functional can close a real gap."]}, "run_times": {"this_property": ["HSE06 single point with band energies, 5 runs (18 atoms, 36 k-points): from 33 s (bands at 8 k-points) to 63 s (bands at 17 k-points) on 32 vCPUs, summing to 4.3 min.", "HSE06 single point with band energies, 8 runs (18 atoms): from 18 s (6 k-points, bands at 7 k-points) to 47 s (6 k-points, bands at 8 k-points) on 16 vCPUs, summing to 4.2 min.", "HSE06+SOC single point with band energies, 5 runs (18 atoms, 3×3×3 k-mesh): from 8.5 min (bands at 1 k-point) to 65 min (bands at 21 k-points) on 8 vCPUs (Intel Xeon), summing to 3.0 h.", "Together these used 28 vCPU-hours."]}}